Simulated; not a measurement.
{"formula": "RhPdP", "space_group": "P4/nmm", "property": "Bader charges", "method": {"name": "r²SCAN, with Bader's analysis of the density", "program": "our DFT code", "known_error": "In our tests on over 100 crystals, our DFT code's and VASP's mean charges of an element differed by 0.01 e in the median, and by about 0.3 e at most, in perchlorates, where our DFT code's match a calculation with all the electrons."}, "notes": ["A Bader charge is not an oxidation state: in a salt it's usually smaller, and in an alloy it also counts how the atoms share the space.", "Our own script averages the atoms' charges, and gives any maximum of the density on a bond between two like atoms of a non-metal or metalloid to those atoms.", "Electrons between the atoms, as in an electride, count as an atom's unless the density has a maximum there."], "caution": "The crystal's structure or ground state is in some doubt; see the notes after the results.", "structure": {"origin_choice": 2, "cell": {"a": 3.816, "c": 5.926}, "sites": [["Rh", "2a", 0.75, 0.25, 0], ["Pd", "2c", 0.25, 0.25, 0.39], ["P", "2c", 0.25, 0.25, 0.7701]], "relaxed_in": "r²SCAN", "starting_structure": "a guess, made by putting other elements into another crystal's structure, and relaxing or resizing it with learned potentials"}, "values": {"mean_charges_e": {"Rh": -0.1, "Pd": 0.05, "P": 0.05}, "mean_basin_volumes_Å3": {"Rh": 13.9, "Pd": 16.3, "P": 12.9}}, "ground_state": {"method": "r²SCAN", "program": "our DFT code", "energy_above_hull_meV_per_atom": 13, "magnetic_order": "none"}, "notes_on_the_results": {"notes": ["The remaining notes are on the crystal's structure and ground state.", "The crystal lies 13 meV per atom above another structure of this formula, one built by analogy with a form of NbRhP, in space group Pnma."]}, "run_times": {"this_property": ["Our DFT code, r²SCAN single point with Bader charges (6 atoms, 972 k-points): 13 s on 4 vCPUs (Intel Xeon)."]}}